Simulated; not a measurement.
{"property": "cleavage", "host": "La2O3", "host_structure": "A-type", "plane": "(0 0 0 1)", "series": ["The cleavage of A-type La2O3", "The cleavage of A-type crystals on (0 0 0 1)"], "definition": "The work of separation is the energy to part the crystal at a cut, per unit area, and so is the sum of the two new faces' energies. The rigid one moves the two sides apart with no atom relaxed, and the traction is its slope with the opening. The cut is the one with the lowest relaxed work that was found in the plane's own cell, and the lowest work also counts any wider cell that was searched. Griffith's toughness is the stress intensity at which a sharp mode-I crack on this plane releases the lowest work, by anisotropic elasticity in plane strain. It is given as a range over the directions of the crack's front. It leaves out lattice trapping and plastic flow, so a ductile metal's real toughness is far higher. The z axis is the plane's normal, so a slab's upper face is (0 0 0 1).", "method": "r²SCAN in VASP 6.6.1 (a patched build), on 15 atoms that are 18.4 Å thick, in a cell of 3.93 × 3.93 Å at 60°, with about 12.5 Å of vacuum once they're apart. The learned potential PET-MAD ranked 7 cuts of the plane's own cell, and searched the lowest for other forms, in 74 relaxations from shakes and bursts of heat. It searched 1 doubled cell and the 2×2 one likewise, for reconstructions and stepped cuts, in 1928 more. r²SCAN then relaxed the starts that are listed, and every value and structure here is DFT's. No atom was added or removed, and a reconstruction of a longer period would be missed. Forms in which N or O pairs as in a molecule were left out, where there was any other. Proposed forms in which a layer peels off were left out, since in a metastable crystal they begin another phase. So were clean faces on which the search's heat or hard shakes had put an atom on another element's site, or sunk one metal below another, which takes diffusion. The slab's middle, with 5 of its atoms, was held as in the crystal. The rest was relaxed on 16 k-points, and the energy is on 36 k-points, with Gaussian smearing of 0.07 eV and, where its faces differ, a dipole correction. A relaxation had that only if the slab has a gap and its two vacuum levels differ by over 1 eV. The closed cell has the same points in the plane, and its cut was opened by lengthening its third vector. All values are from plane waves to 600 eV and the PAW datasets La_GW and O_GW_new. Stresses were corrected for the basis's Pulay stress. Moments, parallel on each face, were tried on the atoms that lose bonds, in the rigid cut and in any low slab with a gap under 0.6 eV. A magnetic state is given if it's over 4 meV lower, so where moments are just setting in, a traction can be too high by a few per cent of the peak. PBEsol and r²SCAN+rVV10 repeated the key energies, and the traction at r²SCAN's peak, as single points on its structures, strained to their own lattices, but for r²SCAN+rVV10, which is on r²SCAN's. HSE06 repeated the relaxed work on the unstrained structures and 16 k-points, with r²SCAN's change to the finer mesh added. The other functionals had the starting moments of r²SCAN's magnetic states, and tried no others. Bader's charges are from critic2. Neighbours are listed out to 2.88 Å, or to 1.22 times the nearest one's distance if that is more, and gaps are those on the k-mesh. There is no spin–orbit coupling, zero-point motion or temperature.", "known_errors": "On the cases calculated so far, the main method missed its check against published measurements, most of them taken from abstracts or at second hand: Griffith's toughness was off by 31% (0.18 MPa√m) at the median of 37 measured planes of brittle crystals, and too low in 25, and the order was right in 92% of the pairs whose measurements differ by over 30%. The plane of lowest toughness was one that is seen to cleave most readily in 36 of 47 crystals. In a sample of planes, a finer k-mesh or a thicker slab moved the work by under 1%, but by 3% where a face reconstructs deeply. Single points in a second code, our DFT code, on the same structures gave most works within 2%, and all within about 4%. With dispersion a slab still attracts its images: twice the vacuum raised such functionals' works by up to 0.013 J/m², which is 3% of a layered crystal's. A harder search of the wider cells was then added wherever a wider form competes, except in metallic elements, but such a plane may have a still lower one. The traction is that of the cut of the lowest rigid work, and on the learned potential another cut's peak is over 10% lower in 4% of planes.", "rigid_work_of_separation_J_per_m2": {"r2SCAN": 1.623, "PBEsol": 1.554, "r2SCAN+rVV10": 1.985}, "relaxed_work_of_separation_J_per_m2": {"r2SCAN": 1.6, "PBEsol": 1.535, "r2SCAN+rVV10": 1.958, "HSE06": 1.465}, "agreement_on_the_lowest_work": "The methods span 0.493 J/m², or 30% of their mean size.", "peak_traction_GPa": {"r2SCAN": 13.4, "PBEsol": 13.8, "r2SCAN+rVV10": 14.7}, "agreement_on_the_traction": "The methods span 1.3 GPa, or 9% of their mean size.", "opening_at_the_peak_r2SCAN_ang": 0.45, "Griffith_toughness_r2SCAN_MPa_sqrt_m": [0.428, 0.446], "stiffness_along_the_normal_r2SCAN_GPa": 134, "cut": {"bonds_broken_in_the_cell": "2 La–O of 2.45 Å", "outermost_atoms": "1 O on both faces", "gap_between_its_atomic_planes_ang": 1.79, "bonds_broken_per_nm2": 14.9, "rigid_work_per_broken_bond_r2SCAN_eV": 0.68}, "perfect_crystal_r2SCAN": {"space_group": "P-3m1 (164)", "conventional_cell_to_which_the_indices_refer": {"a_ang": 3.933, "c_ang": 6.125, "gamma": 120.0}, "gap_eV": 4.23, "atoms": [{"element": "O", "neighbours_ang": "3 La at 2.365, 1 La at 2.449", "bader_charge_e": -1.37}, {"element": "La", "neighbours_ang": "3 O at 2.365, 1 O at 2.449, 3 O at 2.726", "bader_charge_e": 2.08}, {"element": "O", "neighbours_ang": "6 La at 2.726, 6 O at 3.139", "bader_charge_e": -1.44}]}, "rigid_opening_r2SCAN": {"columns": ["opening_ang", "energy_J_per_m2", "traction_GPa", "gap_eV"], "rows": ["0 | 0.0 | 0.0 | 4.31", "0.15 | 0.077 | 9.16 | 4.31", "0.3 | 0.246 | 12.7 | 4.29", "0.45 | 0.444 | 13.4 | 4.28", "0.6 | 0.64 | 12.5 | 4.28", "0.8 | 0.872 | 10.6 | 4.27", "1.05 | 1.102 | 7.9 | 4.27", "1.4 | 1.321 | 4.81 | 4.28", "1.9 | 1.489 | 2.22 | 4.29", "2.6 | 1.583 | 0.72 | 4.3", "3.6 | 1.617 | 0.16 | 4.29", "apart | 1.623 | – | 4.29"]}, "starts_on_the_coarser_mesh_r2SCAN": [{"start": "the rigid cut", "work_J_per_m2": 1.6, "ended": "as the one given"}, {"start": "a shake of the best", "work_J_per_m2": 1.6}], "relaxed_slab_r2SCAN": {"slab_gap_eV": 4.37, "ionisation_energy_of_the_highest_filled_level_which_may_be_a_surface_state_eV": 5.71, "outermost_atoms_of_either_face": [{"element": "O", "depth_ang": 0.0, "moved_outwards_ang": -0.05, "moved_sideways_ang": 0.0, "neighbours_ang": "3 La at 2.350", "bader_charge_e": -1.38}, {"element": "La", "depth_ang": 0.61, "moved_outwards_ang": 0.0, "moved_sideways_ang": 0.0, "neighbours_ang": "3 O at 2.350, 3 O at 2.732", "bader_charge_e": 2.09}, {"element": "O", "depth_ang": 2.13, "moved_outwards_ang": -0.01, "moved_sideways_ang": 0.0, "neighbours_ang": "3 La at 2.719, 3 La at 2.732, 3 O at 3.110, 3 O at 3.132", "bader_charge_e": -1.43}], "structure": {"cell_ang": [[3.933, 0.0, 0.0], [1.967, 3.406, 0.0], [0.0, 0.0, 29.1]], "atoms_ang": ["O -1.967 -1.135 6.304", "La -1.967 1.135 6.911", "O 0.000 0.000 8.429", "La -1.967 -1.135 9.925", "O -1.967 1.135 10.586", "O -1.967 -1.135 12.375", "La -1.967 1.135 13.035", "O 0.000 0.000 14.543", "La -1.967 -1.135 16.051", "O -1.967 1.135 16.711", "O -1.967 -1.135 18.499", "La -1.967 1.135 19.160", "O 0.000 0.000 20.656", "La -1.967 -1.135 22.175", "O -1.967 1.135 22.782"]}}, "run_times": ["r²SCAN relaxation of the crystal, in VASP (5 atoms): 415 s on 16 vCPUs (AMD EPYC).", "a search of cuts and their faces on the learned potential PET-MAD (15 atoms): 145 s on 16 vCPUs (AMD EPYC).", "r²SCAN relaxation of a slab, in VASP (15 atoms): 1,073 s on 16 vCPUs (AMD EPYC).", "r²SCAN relaxation of a slab, from a shake, in VASP (15 atoms): 899 s on 16 vCPUs (AMD EPYC).", "r²SCAN single point of the closed cell, in VASP, 2 runs (15 atoms): 92 to 93 s each on 16 vCPUs (AMD EPYC).", "r²SCAN single point of a slab, in VASP, 3 runs (15 atoms): 172 to 952 s each on 16 vCPUs (AMD EPYC).", "r²SCAN single point of a partly opened cut, in VASP, 10 runs (15 atoms): 98 to 409 s each on 16 vCPUs (AMD EPYC, Intel Xeon).", "PBEsol relaxation of the crystal, in VASP (5 atoms): 121 s on 16 vCPUs (AMD EPYC).", "PBEsol single point of the closed cell, in VASP (15 atoms): 46 s on 16 vCPUs (Intel Xeon).", "PBEsol single point of a slab, in VASP, 2 runs (15 atoms): 102 to 147 s each on 16 vCPUs (AMD EPYC, Intel Xeon).", "PBEsol single point of a partly opened cut, in VASP (15 atoms): 66 s on 16 vCPUs (AMD EPYC).", "r²SCAN+rVV10 single point of the closed cell, in VASP (15 atoms): 89 s on 16 vCPUs (AMD EPYC).", "r²SCAN+rVV10 single point of a slab, in VASP, 2 runs (15 atoms): 291 to 369 s each on 16 vCPUs (AMD EPYC).", "r²SCAN+rVV10 single point of a partly opened cut, in VASP (15 atoms): 254 s on 16 vCPUs (Intel Xeon).", "HSE06 single point of the closed cell, in VASP (15 atoms): 1,878 s on 32 vCPUs (AMD EPYC).", "HSE06 single point of a slab, in VASP (15 atoms): 1,872 s on 32 vCPUs (AMD EPYC).", "a search of faces in a wider cell on the learned potential PET-MAD, 4 runs (30 to 60 atoms): 586 to 3,652 s each on 16 vCPUs (AMD EPYC, Intel Xeon).", "r²SCAN phonons and stiffness of the unstrained crystal, in VASP (20 atoms): 1,682 s on 32 vCPUs (AMD EPYC)."]}